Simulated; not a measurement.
{"formula": "Zr3VSe6", "space_group": "R-3", "property": "orbital make-up of the electronic states", "method": {"name": "r²SCAN, with Löwdin's projections of the states", "program": "our DFT code", "known_error": "In our tests on 61 crystals, our DFT code and VASP agreed within 0.05 eV on a centre and 1 point on a share nine times in ten, but another choice of orbitals often changes a share by 10 to 60% of itself, and typically moves a centre by 0.1 eV, or by 0.3 for an early metal's d and 0.7 for a metal's p."}, "notes": ["Our DFT code projects the states on free atoms' orbitals, made orthogonal by Löwdin's method, and our own script averages over energy, so counts and shares are approximate.", "A shell's centre is the mean energy of the middle 80% of its filled states, over all its element's atoms, and its marks are the means around their 10% and 90% points. Its count includes its share of the bonds, so a formally empty shell has one too.", "Energies are from the Fermi level, and states are counted down to −17 eV. A shell may have gaps between its marks, so its centre is a mean and needn't be a level. Weight in a distant band can pull a mark far out, and the centre too.", "Densities of states are of both spins, and are converged to about 5%, except beside narrow peaks and in dips. Those at the Fermi level are averaged over about 0.1 eV, so beside a steep edge they take in its tail.", "The rest of the states lies in shells that aren't named, such as most elements' outer s, or in no orbital, as between the atoms. Most metals' empty p shells aren't projected on, so their neighbours' counts and shares take in part of that weight.", "These states are calculated without spin–orbit coupling, which would split Se 4p.", "The remaining notes are on the crystal's structure and ground state.", "Without a U, r²SCAN can turn an insulating sulfide or selenide with moments into a metal, as r²SCAN did GaV₄S₈ in our tests, though most such metals had no gap in HSE06 either.", "r²SCAN can give a metal moments that are too large, or that the real one lacks, and can choose the wrong order."], "structure": {"cell": {"a": 6.476, "c": 18.942}, "sites": [["Zr", "3a", 0, 0, 0], ["Zr", "6c", 0, 0, 0.3304], ["V", "3b", 0, 0, 0.5], ["Se", "18f", 0.0017, 0.3382, 0.2465]], "relaxed_in": "r²SCAN", "starting_structure": "a guess, made by putting other elements into another crystal's structure, and relaxing or resizing it with learned potentials"}, "values": {"filled_shells": {"Zr 4d": {"electrons_per_atom": 2.9, "centre_eV": null, "lower_mark_eV": null, "upper_mark_eV": -0.4}, "V 3d": {"electrons_per_atom": 3.8, "centre_eV": -1.94, "lower_mark_eV": -4.7, "upper_mark_eV": -0.8}, "Se 4p": {"electrons_per_atom": 4.6, "centre_eV": -3.9, "lower_mark_eV": -5.5, "upper_mark_eV": -2.3}}, "states_at_the_fermi_level_per_eV_per_atom": 0.4, "mean_states_per_eV_per_atom_in_ranges_from_the_fermi_level": {"−1.5 to 0 eV": 0.34, "−0.3 to 0 eV": 0.37, "0 to 0.3 eV": 0.48, "0 to 1.5 eV": 0.58}, "shares_at_the_fermi_level_percent": {"Zr 4d": 71, "Se 4p": 14, "V 3d": 11, "the rest": 5}, "states_at_the_fermi_level_per_eV_per_atom_of_its_element": {"Zr 4d": 0.93, "V 3d": 0.42, "Se 4p": 0.092}}, "ground_state": {"method": "r²SCAN", "program": "our DFT code", "energy_above_hull_meV_per_atom": 0, "magnetic_order": "antiferromagnetic"}, "notes_on_the_results": {"notes": ["Part of Zr 4d lies far down, among the s bands, which pull its lower mark down to −9.3 eV, and can pull its centre too, which comes out at −3.54 eV, so neither is given as a value.", "Within 1.5 eV of the Fermi level the density of states, per eV and atom and averaged over about 0.1 eV, is highest (0.83) at −1.05 eV. It stays above half of that from −1.28 to −0.88 eV. Within 1.5 eV of the Fermi level it is lowest (0.040) at −1.45 eV."]}, "run_times": {"this_property": ["Our DFT code, r²SCAN single point with density of states (20 atoms, 7×7×7 k-mesh, 12×12×12 k-mesh for the density of states, spin-polarised): 3.4 min on 16 vCPUs (AMD EPYC)."]}}